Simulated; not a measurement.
{"material": "F-43m GaP(110) on C2/m SrBi₂O₄(100)", "family": "junctions of semiconductors and insulators", "design": {"substrate": "SrBi2O4", "film": "GaP", "fit": 1}, "method": "One abrupt interface between two stoichiometric slabs in vacuum, at 0 K, with the film strained to the substrate. Indices are on the axes of each space group's standard setting. Each crystal was relaxed beforehand in r²SCAN+rVV10 in VASP. The learned potential PET-MAD ranked its faces and endings, and with D3 chose the arrangement, and but for magnetic metals and some other magnets set the film's thinning and inner displacements and each slab's far face, which DFT holds as they are. r²SCAN+rVV10 in our DFT code (PAW, 480 eV, dipole correction) relaxed up to 6 Å on each side of the interface, and the same atoms of each slab alone, for up to three pairs of endings. The values are those of the pair with the highest work of separation less the cost of its two cuts, which is the potential's less what the bare slabs gain in DFT. Band edges are those of the unstrained bulk crystals in HSE06, plus any spin–orbit shift from r²SCAN in VASP, lined up by the atoms' potentials in each slab's middle, and followed to the interface along any field there.", "check_against_measurements": {"summary": "The valence offsets were compared with published measurements on 103 pairs, whatever face was measured, and the conduction offsets on 40, many of them derived from measured gaps. They were 0.91 and 0.93 eV off (root mean square). Half of the valence offsets were within 0.38 eV, but 19 missed by over 1 eV, and the worst by 3.9 eV. Sorted afterwards, those with a face that is said to be made neutral by a partly filled plane, or with a warning of a field, did no better than predicting no change, and those with a gap of over 6 eV were about 1.2 eV off. The work and the dipole are unchecked. About a fifth of the library was added after this comparison: most of its magnets, ordered alloys and semimetals, every crystal of over 24 atoms, and those with Pr, Nd or a noble gas.", "properties": {"valence offset": {"bar": "missed, with a mean error in a change of 0.92 eV, against a bar of 0.35 and 1.76 for predicting no change", "least_change_taken_as_resolved": "0.95 eV"}, "conduction offset": {"bar": "missed, with a mean error in a change of 0.70 eV, against a bar of 0.35 and 1.42 for predicting no change", "least_change_taken_as_resolved": "0.95 eV"}}}, "known_limit": "Our DFT code often warns that a k-mesh, which is shifted off Γ, lacks the crystal's symmetry. For 107 bulk crystals with that warning, the HSE06 gaps were within 0.1 eV of VASP's. Its effect on the slabs is untested.", "warnings": ["Nothing tests how far the two crystals would react in time, or whether this interface could be grown. Other faces, endings or oxygen contents can give very different values."], "caution": "Some of these results are doubtful; see the notes after them.", "substrate": {"formula": "SrBi2O4", "space_group": "C2/m", "lattice_lengths_A": [19.207, 4.337, 6.036], "face": "(100)", "cells_in_the_ending": 1, "outer_planes_before_relaxing": "BiO₂, Bi at 0.4 Å, O at 1.9 Å, O at 2.5 Å", "on_the_relaxed_bare_face": "each element's outermost atom lies at a depth of 0.0 Å for Bi, 0.3 Å for O and 3.1 Å for Sr", "hse06_gap_eV": 3.53, "r2scan_rvv10_gap_without_spin_orbit_coupling_eV": 2.99, "spin_orbit_coupling_included": true, "bare_ionisation_energy_eV": 5.39, "bare_electron_affinity_eV": 1.85}, "film": {"formula": "GaP", "space_group": "F-43m", "lattice_lengths_A": [5.434, 5.434, 5.434], "face": "(110)", "cells_in_the_ending": 1, "outer_planes_before_relaxing": "GaP, GaP at 1.9 Å", "on_the_relaxed_bare_face": "each element's outermost atom lies at a depth of 0.0 Å for P and 0.6 Å for Ga", "note": "The lattice lengths are the unstrained crystal's, and the bare levels the strained film's.", "hse06_gap_eV": 2.21, "r2scan_rvv10_gap_without_spin_orbit_coupling_eV": 1.79, "spin_orbit_coupling_included": true, "bare_ionisation_energy_eV": 5.65, "bare_electron_affinity_eV": 3.44}, "fit": "4 cells of GaP(110) on 3 of SrBi₂O₄(100), with [1-10] along [011], in 78.5 Å² and 164 atoms; the film is strained by −2.2% and −3.8% in the plane and +1.9% along its normal", "values": {"valence_offset_eV": 1.11, "conduction_offset_eV": -0.21, "work_of_separation_J_per_m2": 0.37, "shortest_distance_across_A": 1.89, "interface_dipole_eV": 1.38, "alignment": "straddling (type I), with the lower conduction edge in GaP and the higher valence edge in GaP"}, "standard_errors": {}, "definitions": {"valence_offset_eV": "The film's valence edge less the substrate's.", "conduction_offset_eV": "The film's conduction edge less the substrate's.", "work_of_separation_J_per_m2": "The energy to part the interface into two relaxed slabs, with the film still strained.", "shortest_distance_across_A": "The shortest distance between an atom of the substrate and one of the film.", "interface_dipole_eV": "How far joining raises the film's levels against the substrate's, from where a common vacuum level puts them."}, "search": ["the learned potential PET-MAD, with D3's dispersion, relaxed 32 placings, and has a work of separation of 0.38 J/m² for this one", "SrBi₂O₄ ends, before relaxing and in one cell of its face, in BiO₂, Bi at 0.4 Å, O at 1.9 Å, O at 2.5 Å", "GaP ends, before relaxing and in one cell of its face, in GaP, GaP at 1.9 Å"], "other_endings": [], "bonding": "shortest distance across 1.89 Å (Ga–O, the film's atom first); contacts within 1.17 times their covalent radii and 0.7 Å of both atoms' shortest: Ga–O 1.3 per nm² at 1.89 Å", "structure": {"cell_A": [[4.337, 6.036, 0.0], [-8.675, 6.036, 0.0], [0.0, 0.0, 50.4]], "symbols": "Bi O O Bi O O Sr Sr O O Bi O O Bi Bi O O Bi O O Sr Sr O O Bi O O Bi Bi O O Bi O O Sr Sr O O Bi O O Bi Bi O O Bi O O Sr Sr O O Bi O O Bi Bi O O Bi O O Sr Sr O O Bi O O Bi Bi O O Bi O O Sr Sr O O Bi O O Bi Ga P Ga P Ga P Ga P Ga P Ga P Ga P Ga P Ga P Ga P Ga P Ga P Ga P Ga P Ga P Ga P Ga P Ga P Ga P Ga P Ga P Ga P Ga P Ga P Ga P Ga P Ga P Ga P Ga P Ga P Ga P Ga P Ga P Ga P Ga P Ga P Ga P Ga P Ga P Ga P", "substrate_atoms": 84, "positions_from_the_learned_potential_A": [[-2.17, 9.14, 6.7], [-4.33, 9.77, 7.0], [-6.5, 5.21, 7.05], [-4.34, 11.93, 7.13], [-2.17, 8.42, 8.6], [-4.34, 5.84, 9.14], [-4.34, 9.46, 9.76], [-2.17, 6.59, 10.28], [-2.17, 10.22, 10.91], [-4.34, 7.63, 11.45], [-2.17, 10.15, 12.93], [-4.34, 10.83, 13.07], [-2.17, 6.28, 13.08], [-0.0, 6.93, 13.37], [-4.34, 9.82, 16.26], [-2.17, 10.47, 16.54], [-4.34, 11.95, 16.55], [-2.17, 6.6, 16.69], [-4.34, 3.08, 18.17], [-2.19, 6.52, 18.7], [-2.19, 10.11, 19.3], [-4.38, 7.26, 19.85], [-4.14, 10.93, 20.66], [-2.15, 8.29, 20.97], [-4.27, 4.79, 22.48], [-6.61, 5.66, 23.9], [-4.49, 6.9, 22.48], [-2.21, 7.53, 22.85], [2.17, 3.1, 6.7], [0.0, 3.73, 7.0], [2.17, 5.21, 7.05], [-0.0, 5.89, 7.13], [-6.5, 8.42, 8.6], [-4.34, 11.88, 9.14], [0.0, 3.43, 9.76], [-6.5, 6.59, 10.28], [2.17, 4.19, 10.91], [0.0, 1.6, 11.45], [2.17, 4.11, 12.93], [0.0, 4.8, 13.07], [-6.51, 6.28, 13.08], [-4.34, 6.93, 13.37], [0.0, 3.79, 16.26], [2.17, 4.43, 16.54], [0.0, 5.92, 16.55], [-6.51, 6.6, 16.69], [-4.34, 9.12, 18.17], [-6.52, 6.51, 18.7], [2.21, 4.13, 19.37], [0.04, 1.25, 19.88], [0.01, 4.86, 20.41], [-6.55, 8.33, 21.07], [-4.4, 10.95, 22.67], [2.19, 5.54, 22.37], [0.07, 1.01, 22.62], [-6.49, 7.77, 23.06], [-2.17, 3.1, 6.7], [-4.33, 3.73, 7.0], [-2.17, 5.21, 7.05], [-4.34, 5.89, 7.13], [-2.17, 2.38, 8.6], [0.0, 5.84, 9.14], [-4.34, 3.43, 9.76], [2.17, 6.59, 10.28], [-2.17, 4.19, 10.91], [0.0, 7.63, 11.45], [-2.17, 4.11, 12.93], [-4.34, 4.8, 13.07], [2.17, 6.28, 13.08], [-0.0, 0.89, 13.37], [-4.34, 3.79, 16.26], [-2.17, 4.43, 16.54], [-4.34, 5.92, 16.55], [2.17, 6.6, 16.69], [-0.0, 3.08, 18.17], [2.2, 6.51, 18.71], [-2.19, 4.13, 19.31], [-0.01, 7.27, 19.81], [-4.45, 4.84, 20.48], [-2.21, 2.33, 21.01], [0.0, 4.78, 22.41], [-2.2, 5.41, 22.34], [-0.03, 6.93, 22.62], [-2.22, 1.58, 22.88], [-2.54, 5.16, 43.07], [-0.51, 5.99, 43.7], [0.39, 5.38, 41.58], [-3.91, 6.1, 41.47], [-2.84, 5.37, 39.52], [-0.64, 6.09, 39.57], [0.4, 5.38, 37.59], [-3.91, 6.1, 37.59], [-2.85, 5.38, 35.63], [-0.66, 6.1, 35.63], [0.4, 5.38, 33.68], [-3.91, 6.1, 33.68], [-2.85, 5.38, 31.72], [-0.66, 6.1, 31.72], [0.42, 5.37, 29.8], [-3.91, 6.1, 29.76], [-2.9, 5.4, 27.75], [-0.7, 6.14, 27.9], [0.66, 5.2, 26.34], [-3.76, 6.02, 25.67], [-6.88, 8.18, 43.07], [-4.85, 9.01, 43.7], [-3.95, 8.4, 41.58], [0.43, 3.08, 41.47], [1.5, 2.35, 39.52], [-4.98, 9.11, 39.57], [-3.94, 8.4, 37.59], [0.42, 3.09, 37.59], [1.48, 2.37, 35.63], [-5.0, 9.12, 35.63], [-3.94, 8.4, 33.68], [0.42, 3.09, 33.68], [1.48, 2.37, 31.72], [-5.0, 9.12, 31.72], [-3.93, 8.39, 29.8], [0.46, 3.07, 29.74], [1.49, 2.32, 27.75], [-4.99, 9.11, 27.83], [-3.58, 8.19, 26.25], [0.49, 3.04, 25.7], [-0.37, 8.18, 43.07], [-2.68, 2.98, 43.7], [-1.78, 2.36, 41.58], [-1.74, 9.12, 41.47], [-0.67, 8.39, 39.52], [-2.81, 3.07, 39.57], [-1.77, 2.37, 37.59], [-1.74, 9.12, 37.59], [-0.69, 8.4, 35.63], [-2.83, 3.09, 35.63], [-1.77, 2.37, 33.68], [-1.74, 9.12, 33.68], [-0.69, 8.4, 31.72], [-2.83, 3.09, 31.72], [-1.74, 2.36, 29.81], [-1.75, 9.14, 29.78], [-0.7, 8.45, 27.79], [-2.84, 3.1, 27.89], [-1.51, 2.14, 26.31], [-1.54, 9.02, 25.71], [-4.71, 11.2, 43.07], [-7.02, 5.99, 43.7], [-6.11, 5.38, 41.58], [2.59, 6.1, 41.47], [3.67, 5.37, 39.52], [-7.14, 6.09, 39.57], [-6.11, 5.38, 37.59], [2.59, 6.1, 37.59], [3.65, 5.38, 35.63], [-7.17, 6.1, 35.63], [-6.11, 5.38, 33.68], [2.59, 6.1, 33.68], [3.65, 5.38, 31.72], [-7.17, 6.1, 31.72], [-6.12, 5.41, 29.72], [2.62, 6.1, 29.76], [3.71, 5.38, 27.8], [-7.1, 6.06, 27.68], [-6.0, 5.31, 25.64], [2.71, 5.98, 25.74]], "relaxed_positions_A": [[-2.17, 9.14, 6.7], [-4.33, 9.77, 7.0], [-6.5, 5.21, 7.05], [-4.34, 11.93, 7.13], [-2.17, 8.42, 8.6], [-4.34, 5.84, 9.14], [-4.34, 9.46, 9.76], [-2.17, 6.59, 10.28], [-2.17, 10.22, 10.91], [-4.34, 7.63, 11.45], [-2.17, 10.15, 12.93], [-4.34, 10.83, 13.07], [-2.17, 6.28, 13.08], [0.0, 6.93, 13.37], [-4.34, 9.82, 16.26], [-2.17, 10.47, 16.54], [-4.34, 11.95, 16.55], [-2.17, 6.6, 16.69], [-4.34, 3.08, 18.17], [-2.19, 6.53, 18.7], [-2.19, 10.11, 19.29], [-4.37, 7.26, 19.86], [-4.14, 10.93, 20.64], [-2.15, 8.31, 20.98], [-4.26, 4.77, 22.48], [-6.6, 5.64, 23.87], [-4.49, 6.89, 22.47], [-2.2, 7.52, 22.85], [2.17, 3.1, 6.7], [0.0, 3.73, 7.0], [2.17, 5.21, 7.05], [-0.0, 5.89, 7.13], [-6.5, 8.42, 8.6], [-4.34, 11.88, 9.14], [0.0, 3.43, 9.76], [-6.5, 6.59, 10.28], [2.17, 4.19, 10.91], [0.0, 1.6, 11.45], [2.17, 4.11, 12.93], [0.0, 4.8, 13.07], [-6.51, 6.28, 13.08], [-4.34, 6.93, 13.37], [0.0, 3.79, 16.26], [2.17, 4.43, 16.54], [0.0, 5.92, 16.55], [-6.51, 6.6, 16.69], [-4.34, 9.12, 18.17], [-6.51, 6.52, 18.7], [2.22, 4.13, 19.38], [0.04, 1.26, 19.89], [0.02, 4.86, 20.4], [-6.55, 8.34, 21.08], [-4.39, 10.94, 22.66], [2.2, 5.54, 22.36], [0.08, 1.0, 22.62], [-6.48, 7.76, 23.07], [-2.17, 3.1, 6.7], [-4.33, 3.73, 7.0], [-2.17, 5.21, 7.05], [-4.34, 5.89, 7.13], [-2.17, 2.38, 8.6], [0.0, 5.84, 9.14], [-4.34, 3.43, 9.76], [2.17, 6.59, 10.28], [-2.17, 4.19, 10.91], [0.0, 7.63, 11.45], [-2.17, 4.11, 12.93], [-4.34, 4.8, 13.07], [2.17, 6.28, 13.08], [0.0, 0.89, 13.37], [-4.34, 3.79, 16.26], [-2.17, 4.43, 16.54], [-4.34, 5.92, 16.55], [2.17, 6.6, 16.69], [0.0, 3.08, 18.17], [2.2, 6.52, 18.71], [-2.18, 4.13, 19.32], [-0.0, 7.28, 19.83], [-4.45, 4.83, 20.47], [-2.19, 2.34, 21.0], [0.01, 4.78, 22.4], [-2.2, 5.4, 22.3], [-0.02, 6.93, 22.6], [-2.2, 1.58, 22.88], [-2.54, 5.16, 43.09], [-0.51, 6.0, 43.72], [0.39, 5.38, 41.61], [-3.91, 6.1, 41.5], [-2.84, 5.38, 39.55], [-0.64, 6.09, 39.59], [0.4, 5.39, 37.62], [-3.92, 6.11, 37.62], [-2.86, 5.39, 35.66], [-0.66, 6.11, 35.66], [0.4, 5.39, 33.71], [-3.92, 6.11, 33.71], [-2.86, 5.39, 31.75], [-0.66, 6.11, 31.75], [0.42, 5.37, 29.82], [-3.92, 6.09, 29.78], [-2.91, 5.41, 27.76], [-0.71, 6.14, 27.92], [0.64, 5.21, 26.35], [-3.75, 6.0, 25.65], [-6.88, 8.18, 43.09], [-4.85, 9.02, 43.72], [-3.95, 8.4, 41.61], [0.42, 3.08, 41.5], [1.5, 2.36, 39.55], [-4.98, 9.11, 39.59], [-3.94, 8.41, 37.62], [0.42, 3.09, 37.62], [1.48, 2.37, 35.66], [-5.0, 9.13, 35.66], [-3.94, 8.41, 33.71], [0.42, 3.09, 33.71], [1.48, 2.37, 31.75], [-5.0, 9.13, 31.75], [-3.94, 8.39, 29.81], [0.46, 3.07, 29.76], [1.47, 2.32, 27.75], [-5.0, 9.11, 27.83], [-3.58, 8.18, 26.25], [0.47, 3.04, 25.7], [-0.37, 8.18, 43.09], [-2.68, 2.98, 43.72], [-1.78, 2.37, 41.61], [-1.75, 9.12, 41.5], [-0.67, 8.39, 39.55], [-2.81, 3.08, 39.59], [-1.77, 2.37, 37.62], [-1.75, 9.13, 37.62], [-0.69, 8.41, 35.66], [-2.83, 3.09, 35.66], [-1.77, 2.37, 33.71], [-1.75, 9.13, 33.71], [-0.69, 8.41, 31.75], [-2.83, 3.09, 31.75], [-1.74, 2.36, 29.83], [-1.76, 9.14, 29.8], [-0.73, 8.46, 27.82], [-2.86, 3.11, 27.91], [-1.52, 2.14, 26.35], [-1.53, 9.02, 25.71], [-4.71, 11.2, 43.09], [-7.02, 6.0, 43.72], [-6.12, 5.38, 41.61], [2.59, 6.1, 41.5], [3.66, 5.38, 39.55], [-7.15, 6.09, 39.59], [-6.11, 5.39, 37.62], [2.59, 6.11, 37.62], [3.65, 5.39, 35.66], [-7.17, 6.11, 35.66], [-6.11, 5.39, 33.71], [2.59, 6.11, 33.71], [3.65, 5.39, 31.75], [-7.17, 6.11, 31.75], [-6.13, 5.41, 29.74], [2.62, 6.09, 29.77], [3.7, 5.38, 27.79], [-7.11, 6.06, 27.67], [-6.0, 5.3, 25.63], [2.69, 5.98, 25.73]], "largest_force_eV_per_A": 0.042}, "notes_on_the_results": {"warnings": ["The joined cell has rearranged, moving an atom of O in SrBi₂O₄ by 1.2 Å, and another search could end elsewhere."]}, "run_times": ["structure search with the learned potential PET-MAD and D3 (164 atoms): 397 s on 16 vCPUs (AMD EPYC).", "r²SCAN+rVV10 potentials and edges of a bulk crystal in our DFT code, 2 runs (2 to 14 atoms): 3 to 9 s each on 16 vCPUs (AMD EPYC).", "HSE06 band edges of a bulk crystal in our DFT code, 2 runs (2 to 14 atoms): 8 to 13 s each on 16 vCPUs (AMD EPYC, Intel Xeon).", "r²SCAN+rVV10 relaxation of a slab in our DFT code, 3 runs (80 to 164 atoms): 34 to 204 s each on 16 vCPUs (AMD EPYC).", "r²SCAN+rVV10 single point of a slab in our DFT code, 3 runs (80 to 164 atoms): 26 to 168 s each on 16 vCPUs (AMD EPYC)."]}